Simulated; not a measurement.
{"material": "I-42m Cu₂HgSiTe₄(001) on Fm-3m MgO(100)", "family": "junctions of semiconductors and insulators", "design": {"substrate": "MgO", "film": "Cu2HgSiTe4", "fit": 1}, "method": "One abrupt interface between two stoichiometric slabs in vacuum, at 0 K, with the film strained to the substrate. Indices are on the axes of each space group's standard setting. Each crystal was relaxed beforehand in r²SCAN+rVV10 in VASP. The learned potential PET-MAD ranked its faces and endings, and with D3 chose the arrangement, and but for magnetic metals and some other magnets set the film's thinning and inner displacements and each slab's far face, which DFT holds as they are. r²SCAN+rVV10 in our DFT code (PAW, 480 eV, dipole correction) relaxed up to 6 Å on each side of the interface, and the same atoms of each slab alone, for up to three pairs of endings. The values are those of the pair with the highest work of separation less the cost of its two cuts, which is the potential's less what the bare slabs gain in DFT. Band edges are those of the unstrained bulk crystals in HSE06, plus any spin–orbit shift from r²SCAN in VASP, lined up by the atoms' potentials in each slab's middle, and followed to the interface along any field there.", "check_against_measurements": {"summary": "The valence offsets were compared with published measurements on 103 pairs, whatever face was measured, and the conduction offsets on 40, many of them derived from measured gaps. They were 0.91 and 0.93 eV off (root mean square). Half of the valence offsets were within 0.38 eV, but 19 missed by over 1 eV, and the worst by 3.9 eV. Sorted afterwards, those with a face that is said to be made neutral by a partly filled plane, or with a warning of a field, did no better than predicting no change, and those with a gap of over 6 eV were about 1.2 eV off. The work and the dipole are unchecked. About a fifth of the library was added after this comparison: most of its magnets, ordered alloys and semimetals, every crystal of over 24 atoms, and those with Pr, Nd or a noble gas.", "properties": {"valence offset": {"bar": "missed, with a mean error in a change of 0.92 eV, against a bar of 0.35 and 1.76 for predicting no change", "least_change_taken_as_resolved": "0.95 eV"}, "conduction offset": {"bar": "missed, with a mean error in a change of 0.70 eV, against a bar of 0.35 and 1.42 for predicting no change", "least_change_taken_as_resolved": "0.95 eV"}}}, "warnings": ["Spin–orbit coupling may close or invert Cu₂HgSiTe₄'s gap, which these edges don't allow for, so they may be out by a few tenths of an eV.", "Nothing tests how far the two crystals would react in time, or whether this interface could be grown. Other faces, endings or oxygen contents can give very different values."], "caution": "Some of these results are doubtful; see the notes after them.", "substrate": {"formula": "MgO", "space_group": "Fm-3m", "lattice_lengths_A": [4.185, 4.185, 4.185], "face": "(100)", "cells_in_the_ending": 1, "outer_planes_before_relaxing": "MgO, MgO at 2.1 Å", "on_the_relaxed_bare_face": "each element's outermost atom lies at a depth of 0.0 Å for O and 0.0 Å for Mg", "hse06_gap_eV": 6.69, "r2scan_rvv10_gap_without_spin_orbit_coupling_eV": 5.78, "spin_orbit_coupling_included": false, "bare_ionisation_energy_eV": 6.3, "bare_electron_affinity_eV": -0.39}, "film": {"formula": "Cu2HgSiTe4", "space_group": "I-42m", "lattice_lengths_A": [6.121, 6.121, 11.793], "face": "(001)", "cells_in_the_ending": 1, "outer_planes_before_relaxing": "Cu, Te₂ at 1.4 Å, HgSi at 2.9 Å (the cut goes through a plane of Cu₂, and leaves it partly filled, with Cu)", "on_the_relaxed_bare_face": "each element's outermost atom lies at a depth of 0.0 Å for Cu, 0.1 Å for Te, 1.6 Å for Hg and 1.8 Å for Si", "note": "The lattice lengths are the unstrained crystal's, and the bare levels the strained film's.", "hse06_gap_eV": 0.69, "r2scan_rvv10_gap_without_spin_orbit_coupling_eV": 0.3, "spin_orbit_coupling_included": true, "bare_ionisation_energy_eV": 4.72, "bare_electron_affinity_eV": 4.03}, "fit": "1 cell of Cu₂HgSiTe₄(001) on 4 of MgO(100), with [100] along [011], in 35.0 Å² and 104 atoms; the film is strained by −3.3% and −3.3% in the plane and +4.4% along its normal", "values": {"valence_offset_eV": 2.61, "conduction_offset_eV": -3.39, "work_of_separation_J_per_m2": 0.55, "shortest_distance_across_A": 2.05, "interface_dipole_eV": 1.03, "alignment": "straddling (type I), with the lower conduction edge in Cu₂HgSiTe₄ and the higher valence edge in Cu₂HgSiTe₄"}, "standard_errors": {}, "definitions": {"valence_offset_eV": "The film's valence edge less the substrate's.", "conduction_offset_eV": "The film's conduction edge less the substrate's.", "work_of_separation_J_per_m2": "The energy to part the interface into two relaxed slabs, with the film still strained.", "shortest_distance_across_A": "The shortest distance between an atom of the substrate and one of the film.", "interface_dipole_eV": "How far joining raises the film's levels against the substrate's, from where a common vacuum level puts them."}, "search": ["the learned potential PET-MAD, with D3's dispersion, relaxed 32 placings, and has a work of separation of 0.64 J/m² for this one", "MgO ends, before relaxing and in one cell of its face, in MgO, MgO at 2.1 Å", "Cu₂HgSiTe₄ ends, before relaxing and in one cell of its face, in Cu, Te₂ at 1.4 Å, HgSi at 2.9 Å (the cut goes through a plane of Cu₂, and leaves it partly filled, with Cu)"], "other_endings": [], "bonding": "shortest distance across 2.05 Å (Cu–O, the film's atom first); contacts within 1.17 times their covalent radii and 0.7 Å of both atoms' shortest: Cu–O 2.9 per nm² at 2.05 Å, Te–Mg 5.7 per nm² at 3.17 Å", "structure": {"cell_A": [[5.918, 0.0, 0.0], [0.0, 5.918, 0.0], [0.0, 0.0, 56.0]], "symbols": "Mg O Mg O Mg O Mg O Mg O Mg O Mg O Mg O Mg O Mg O Mg O Mg O Mg O Mg O Mg O Mg O Mg O Mg O Mg O Mg O Mg O Mg O Mg O Mg O Mg O Mg O Mg O Mg O Mg O Mg O Mg O Mg O Mg O Mg O Mg O Mg O Cu Te Te Hg Si Te Te Cu Cu Te Te Hg Si Te Te Cu Cu Te Te Hg Si Te Te Cu Cu Te Te Hg Si Te Te Cu", "substrate_atoms": 72, "positions_from_the_learned_potential_A": [[5.92, 5.92, 7.16], [1.48, 1.48, 7.14], [1.48, 1.48, 9.25], [5.92, 5.92, 9.26], [2.96, 2.96, 11.34], [1.48, 1.48, 11.36], [1.48, 1.48, 13.44], [0.0, 2.96, 13.44], [0.0, 0.0, 15.53], [1.48, 1.48, 15.53], [1.48, 1.48, 17.63], [2.96, 0.0, 17.63], [0.0, 0.0, 19.73], [1.48, 1.48, 19.7], [1.48, 1.48, 21.83], [5.92, 0.01, 21.8], [0.02, 5.89, 23.9], [1.48, 1.48, 23.91], [5.92, 2.96, 7.16], [1.48, 4.44, 7.14], [1.48, 4.44, 9.25], [5.92, 2.96, 9.26], [2.96, 5.92, 11.34], [1.48, 4.44, 11.36], [1.48, 4.44, 13.44], [0.0, 5.92, 13.44], [0.0, 2.96, 15.53], [1.48, 4.44, 15.53], [1.48, 4.44, 17.63], [2.96, 2.96, 17.63], [0.0, 2.96, 19.73], [1.48, 4.44, 19.71], [1.48, 4.44, 21.81], [5.92, 2.95, 21.8], [0.02, 2.99, 23.95], [1.48, 4.44, 23.86], [2.96, 5.92, 7.16], [4.44, 1.48, 7.14], [4.44, 1.48, 9.25], [2.96, 5.92, 9.26], [5.92, 2.96, 11.34], [4.44, 1.48, 11.36], [4.44, 1.48, 13.44], [2.96, 2.96, 13.44], [2.96, 0.0, 15.53], [4.44, 1.48, 15.53], [4.44, 1.48, 17.63], [5.92, 0.0, 17.63], [2.96, 0.0, 19.73], [4.44, 1.48, 19.7], [4.44, 1.48, 21.81], [2.96, 0.01, 21.8], [2.95, 5.89, 23.95], [4.44, 1.48, 23.96], [2.96, 2.96, 7.16], [4.44, 4.44, 7.14], [4.44, 4.44, 9.25], [2.96, 2.96, 9.26], [5.92, 5.92, 11.34], [4.44, 4.44, 11.36], [4.44, 4.44, 13.44], [2.96, 5.92, 13.44], [2.96, 2.96, 15.53], [4.44, 4.44, 15.53], [4.44, 4.44, 17.63], [5.92, 2.96, 17.63], [2.96, 2.96, 19.73], [4.44, 4.44, 19.71], [4.44, 4.44, 21.82], [2.97, 2.95, 21.8], [2.94, 2.99, 23.9], [4.44, 4.44, 23.86], [1.45, 4.42, 48.86], [5.89, 0.39, 48.79], [2.98, 2.57, 48.8], [4.44, 4.43, 47.26], [1.48, 1.47, 47.08], [0.11, 2.86, 45.48], [2.86, 0.08, 45.48], [4.44, 1.47, 44.05], [1.48, 4.43, 44.06], [3.08, 3.07, 42.63], [5.8, 5.79, 42.63], [1.49, 1.46, 40.98], [4.44, 4.42, 40.97], [3.09, 5.78, 39.32], [5.81, 3.07, 39.32], [1.48, 4.43, 37.89], [4.44, 1.47, 37.9], [0.12, 0.11, 36.47], [2.84, 2.83, 36.47], [4.44, 4.42, 34.82], [1.48, 1.47, 34.81], [0.13, 2.82, 33.16], [2.85, 0.11, 33.16], [4.44, 1.47, 31.74], [1.48, 4.43, 31.74], [3.09, 3.07, 30.31], [5.8, 5.79, 30.31], [1.48, 1.47, 28.66], [4.44, 4.43, 28.66], [2.95, 5.65, 27.04], [0.02, 3.22, 27.03], [4.43, 1.48, 26.07]], "relaxed_positions_A": [[5.92, 5.92, 7.16], [1.48, 1.48, 7.14], [1.48, 1.48, 9.25], [5.92, 5.92, 9.26], [2.96, 2.96, 11.34], [1.48, 1.48, 11.36], [1.48, 1.48, 13.44], [0.0, 2.96, 13.44], [0.0, 0.0, 15.53], [1.48, 1.48, 15.53], [1.48, 1.48, 17.63], [2.96, 0.0, 17.63], [-0.0, 0.0, 19.73], [1.48, 1.48, 19.72], [1.48, 1.48, 21.84], [5.91, 0.01, 21.83], [0.03, 5.89, 23.92], [1.48, 1.48, 23.94], [5.92, 2.96, 7.16], [1.48, 4.44, 7.14], [1.48, 4.44, 9.25], [5.92, 2.96, 9.26], [2.96, 5.92, 11.34], [1.48, 4.44, 11.36], [1.48, 4.44, 13.44], [0.0, 5.92, 13.44], [0.0, 2.96, 15.53], [1.48, 4.44, 15.53], [1.48, 4.44, 17.63], [2.96, 2.96, 17.63], [-0.0, 2.96, 19.73], [1.48, 4.44, 19.73], [1.48, 4.44, 21.82], [5.91, 2.95, 21.83], [0.02, 2.99, 23.94], [1.48, 4.44, 23.89], [2.96, 5.92, 7.16], [4.44, 1.48, 7.14], [4.44, 1.48, 9.25], [2.96, 5.92, 9.26], [5.92, 2.96, 11.34], [4.44, 1.48, 11.36], [4.44, 1.48, 13.44], [2.96, 2.96, 13.44], [2.96, 0.0, 15.53], [4.44, 1.48, 15.53], [4.44, 1.48, 17.63], [5.92, 0.0, 17.63], [2.96, 0.0, 19.73], [4.44, 1.48, 19.72], [4.44, 1.48, 21.82], [2.97, 0.01, 21.83], [2.94, 5.89, 23.94], [4.44, 1.48, 24.03], [2.96, 2.96, 7.16], [4.44, 4.44, 7.14], [4.44, 4.44, 9.25], [2.96, 2.96, 9.26], [5.92, 5.92, 11.34], [4.44, 4.44, 11.36], [4.44, 4.44, 13.44], [2.96, 5.92, 13.44], [2.96, 2.96, 15.53], [4.44, 4.44, 15.53], [4.44, 4.44, 17.63], [5.92, 2.96, 17.63], [2.96, 2.96, 19.73], [4.44, 4.44, 19.73], [4.44, 4.44, 21.83], [2.96, 2.95, 21.83], [2.93, 2.99, 23.92], [4.44, 4.44, 23.9], [1.45, 4.43, 48.92], [5.89, 0.39, 48.86], [2.98, 2.58, 48.86], [4.44, 4.43, 47.32], [1.48, 1.47, 47.14], [0.11, 2.87, 45.54], [2.86, 0.08, 45.54], [4.44, 1.48, 44.12], [1.48, 4.44, 44.12], [3.08, 3.07, 42.69], [5.79, 5.79, 42.69], [1.48, 1.47, 41.04], [4.44, 4.43, 41.04], [3.08, 5.79, 39.39], [5.81, 3.08, 39.38], [1.48, 4.44, 37.96], [4.44, 1.48, 37.96], [0.12, 0.11, 36.53], [2.83, 2.83, 36.53], [4.44, 4.43, 34.88], [1.48, 1.47, 34.88], [0.12, 2.83, 33.23], [2.85, 0.12, 33.23], [4.44, 1.48, 31.8], [1.48, 4.44, 31.8], [3.08, 3.07, 30.39], [5.8, 5.81, 30.39], [1.48, 1.48, 28.73], [4.44, 4.44, 28.75], [2.97, 5.67, 27.11], [-0.0, 3.2, 27.11], [4.44, 1.48, 26.08]], "largest_force_eV_per_A": 0.065}, "notes_on_the_results": {"known_limit": "Our DFT code often warns that a k-mesh, which is shifted off Γ, lacks the crystal's symmetry. For 107 bulk crystals with that warning, the HSE06 gaps were within 0.1 eV of VASP's. Its effect on the slabs is untested. ", "warnings": ["Cu₂HgSiTe₄'s bare levels, and so the dipole, are those of its partly filled plane, and may be far from a real surface's. So may the line-up, where the crystals hardly bond.", "Alone, the slab of Cu₂HgSiTe₄ has rearranged, moving an atom of Cu by 1.4 Å. Its bare levels are that slab's, and the work is measured against it."]}, "run_times": ["structure search with the learned potential PET-MAD and D3 (104 atoms): 159 s on 16 vCPUs (AMD EPYC).", "r²SCAN+rVV10 potentials and edges of a bulk crystal in our DFT code, 2 runs (2 to 8 atoms): 6 to 10 s each on 16 vCPUs (AMD EPYC, Intel Xeon).", "HSE06 band edges of a bulk crystal in our DFT code, 2 runs (2 to 8 atoms): 4 to 24 s each on 16 vCPUs (AMD EPYC).", "r²SCAN+rVV10 relaxation of a slab in our DFT code, 3 runs (32 to 104 atoms): 53 to 589 s each on 16 vCPUs (AMD EPYC).", "r²SCAN+rVV10 single point of a slab in our DFT code, 3 runs (32 to 104 atoms): 23 to 224 s each on 16 vCPUs (AMD EPYC, Intel Xeon)."]}